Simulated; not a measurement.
{"material": "amorphous Si₆₇La₂₅Ti₈ oxide", "family": "silicate, aluminate and oxynitride glasses", "design": {"Al": 0, "Mg": 0, "Sr": 0, "La": 25, "Y": 0, "Sc": 0, "Ta": 0, "Ti": 8, "nitrogen": 0}, "nominal_atomic_percent": {"Si": 23.3, "La": 8.7, "Ti": 2.78, "O": 65.22}, "method": "One small cell of this glass, which a learned potential quenched from the melt. r²SCAN in the DFT code relaxed the atoms without spin, in a cell whose volume the potential had set, and HSE06 was run on the result. A gap lies between a cell's highest filled and lowest empty levels at Γ, so tail and defect states count. The formation energy is from the elements' crystals and O₂ and N₂ molecules, with no correction. The quench is many orders of magnitude faster than any real melt's, and the glass has no hydrogen or pores, so a deposited film may be denser or lighter. This composition may crystallise or unmix when it is really melted.", "check_against_measurements": "None of these values has been checked against measurements.", "atoms_in_the_cell": {"La": 8, "O": 54, "Si": 19, "Ti": 2}, "shows_crystalline_order": false, "formation_energy_ev_per_atom": -3.164, "r2scan_gap_ev": 3.792, "hse06_gap_ev": 5.211, "relaxation": {"converged": true, "steps": 7, "energy_change_ev": -0.131, "largest_force_left_ev_per_angstrom": 0.052}, "structure_from_the_learned_potential": {"cubic_cell_side_angstrom": 10.784, "positions_angstrom": {"La": [[2.44, 2.918, 6.133], [4.404, 10.422, 4.404], [7.301, 7.681, 2.196], [8.289, 9.634, 5.606], [9.818, 2.704, 8.817], [8.501, 10.129, 9.373], [2.861, 4.263, 10.153], [2.521, 7.676, 6.478]], "O": [[5.712, 0.52, 8.25], [2.31, 0.885, 3.895], [7.489, 3.516, 1.6], [6.526, 2.792, 7.366], [0.011, 6.736, 7.009], [0.111, 5.087, 2.271], [3.822, 0.882, 6.429], [7.039, 6.293, 10.537], [7.051, 8.895, 7.508], [4.468, 5.677, 0.03], [5.333, 7.563, 9.09], [6.469, 3.617, 4.026], [8.704, 0.861, 2.402], [9.499, 6.146, 0.376], [6.496, 0.487, 5.676], [8.291, 0.843, 7.531], [9.128, 3.525, 3.614], [4.421, 9.248, 7.29], [2.646, 8.591, 10.437], [5.292, 6.985, 6.555], [4.861, 4.237, 6.102], [10.387, 5.379, 4.893], [0.261, 3.994, 7.165], [10.665, 0.775, 10.048], [1.367, 6.394, 0.376], [8.091, 1.518, 10.28], [10.512, 10.752, 4.163], [0.688, 1.831, 1.735], [7.814, 5.73, 3.038], [0.413, 8.077, 9.283], [7.167, 9.57, 0.491], [0.387, 4.117, 10.486], [8.826, 7.149, 8.844], [5.762, 5.014, 8.581], [1.041, 3.393, 3.959], [5.424, 9.431, 2.448], [5.025, 5.799, 4.1], [2.202, 0.198, 0.538], [3.069, 10.779, 8.859], [8.848, 9.116, 3.214], [4.02, 8.135, 4.672], [1.877, 9.597, 5.355], [3.776, 3.253, 4.031], [9.744, 9.109, 7.399], [2.451, 6.513, 8.743], [2.015, 5.464, 5.935], [2.974, 3.229, 1.381], [8.584, 4.512, 9.189], [5.983, 1.026, 1.489], [4.661, 10.163, 10.758], [0.904, 1.228, 6.149], [6.663, 8.0, 4.562], [10.649, 10.128, 1.481], [3.894, 3.214, 8.228]], "Si": [[5.279, 3.811, 7.616], [0.436, 5.316, 6.281], [5.652, 8.165, 7.647], [9.698, 10.417, 2.771], [5.314, 7.192, 4.905], [8.498, 5.917, 9.887], [0.11, 5.359, 0.691], [6.751, 1.196, 7.133], [5.019, 4.194, 4.465], [0.625, 0.594, 0.686], [5.585, 6.109, 9.782], [3.125, 10.114, 10.355], [5.794, 10.237, 1.099], [1.764, 7.374, 9.898], [4.232, 0.063, 7.736], [10.144, 7.734, 8.094], [1.167, 0.205, 4.951], [10.528, 4.328, 3.657], [7.703, 4.147, 3.089]], "Ti": [[7.631, 1.761, 1.192], [2.148, 2.477, 2.73]]}}, "structure_relaxed_by_dft": {"cubic_cell_side_angstrom": 10.784, "positions_angstrom": {"La": [[2.466, 2.912, 6.103], [4.385, 10.363, 4.38], [7.291, 7.653, 2.204], [8.305, 9.66, 5.583], [9.774, 2.753, 8.827], [8.503, 10.146, 9.409], [2.852, 4.284, 10.157], [2.507, 7.673, 6.495]], "O": [[5.699, 0.526, 8.249], [2.351, 0.888, 3.857], [7.488, 3.48, 1.615], [6.521, 2.785, 7.372], [10.776, 6.698, 7.053], [0.06, 5.111, 2.285], [3.826, 0.871, 6.403], [7.019, 6.293, 10.56], [7.073, 8.927, 7.514], [4.461, 5.713, 0.028], [5.357, 7.58, 9.089], [6.486, 3.585, 4.055], [8.706, 0.832, 2.401], [9.48, 6.18, 0.381], [6.518, 0.475, 5.685], [8.282, 0.849, 7.559], [9.135, 3.499, 3.622], [4.436, 9.251, 7.276], [2.649, 8.592, 10.401], [5.345, 6.992, 6.571], [4.86, 4.233, 6.124], [10.351, 5.345, 4.941], [0.324, 3.96, 7.198], [10.701, 0.842, 10.023], [1.34, 6.42, 0.389], [8.081, 1.502, 10.336], [10.557, 10.704, 4.106], [0.682, 1.809, 1.751], [7.811, 5.696, 3.038], [0.409, 8.082, 9.266], [7.158, 9.56, 0.471], [0.365, 4.132, 10.511], [8.8, 7.209, 8.875], [5.766, 5.024, 8.578], [1.039, 3.423, 3.947], [5.395, 9.331, 2.397], [5.123, 5.801, 4.133], [2.203, 0.211, 0.517], [3.062, 10.782, 8.835], [8.849, 9.103, 3.18], [4.016, 8.083, 4.689], [1.912, 9.604, 5.328], [3.79, 3.306, 4.027], [9.769, 9.109, 7.367], [2.438, 6.491, 8.758], [1.998, 5.496, 5.941], [2.97, 3.209, 1.38], [8.581, 4.578, 9.169], [5.955, 0.962, 1.557], [4.658, 10.165, 10.734], [0.907, 1.235, 6.085], [6.655, 8.062, 4.564], [10.631, 10.128, 1.41], [3.889, 3.222, 8.246]], "Si": [[5.276, 3.803, 7.636], [0.436, 5.295, 6.313], [5.678, 8.194, 7.641], [9.714, 10.392, 2.731], [5.346, 7.196, 4.932], [8.476, 5.961, 9.9], [0.086, 5.385, 0.701], [6.743, 1.19, 7.14], [5.048, 4.197, 4.492], [0.625, 0.608, 0.663], [5.574, 6.119, 9.776], [3.122, 10.121, 10.326], [5.786, 10.194, 1.094], [1.747, 7.37, 9.899], [4.229, 0.067, 7.717], [10.121, 7.739, 8.092], [1.196, 0.205, 4.906], [10.511, 4.34, 3.673], [7.71, 4.117, 3.101]], "Ti": [[7.598, 1.72, 1.241], [2.13, 2.505, 2.713]]}}, "run_times": ["a learned potential's quench at 7 K/ps in LAMMPS, 4 melts to a run, 4 runs (397 to 402 atoms): 2,738 to 4,315 s each on 4 vCPUs (AMD EPYC).", "a learned potential's quench of 6 small cells in LAMMPS (83 atoms): 227 s on 4 vCPUs (AMD EPYC).", "r²SCAN relaxation, 6 runs (78 to 83 atoms): 73 to 128 s each on 16 vCPUs (AMD EPYC).", "r²SCAN single point, 6 runs (78 to 83 atoms): 6 to 31 s each on 16 vCPUs (AMD EPYC).", "HSE06 single point, 6 runs (78 to 83 atoms): 13 to 71 s each on 16 vCPUs (AMD EPYC, Intel Xeon)."]}